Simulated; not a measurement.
{"formula": "AgSe", "space_group": "Cmcm", "property": "Bader charges", "method": {"name": "r²SCAN+rVV10, with Bader's analysis of the density", "program": "our DFT code", "known_error": "In our tests on over 100 crystals, our DFT code's and VASP's mean charges of an element differed by 0.01 e in the median, and by about 0.3 e at most, in perchlorates, where our DFT code's match a calculation with all the electrons."}, "notes": ["Sites are numbered by element in the order of the structure's list, and are given only where an element's atoms differ by 0.05 e or more.", "A Bader charge is not an oxidation state: in a salt it's usually smaller, and in an alloy it also counts how the atoms share the space.", "Our own script averages the atoms' charges, and gives any maximum of the density on a bond between two like atoms of a non-metal or metalloid to those atoms.", "Electrons between the atoms, as in an electride, count as an atom's unless the density has a maximum there."], "caution": "The crystal's structure or ground state is in some doubt; see the notes after the results.", "values": {"mean_charges_e": {"Ag": 0.32, "Se": -0.32}, "charges_of_unlike_sites_e": {"Ag1": 0.29, "Ag2": 0.34, "Se1": -0.5, "Se2": -0.23}, "mean_basin_volumes_Å3": {"Ag": 22.0, "Se": 26.8}}, "structure": {"cell": {"a": 4.218, "b": 7.751, "c": 17.933}, "sites": [["Ag", "4c", 0, 0.0517, 0.25], ["Ag", "8f", 0, 0.1534, 0.6092], ["Se", "4c", 0, 0.7276, 0.25], ["Se", "8f", 0, 0.4832, 0.5652]], "relaxed_in": "r²SCAN+rVV10", "starting_structure": "a guess, made by putting other elements into another crystal's structure, and relaxing or resizing it with learned potentials"}, "ground_state": {"method": "r²SCAN+rVV10", "program": "our DFT code", "energy_above_hull_meV_per_atom": 65, "magnetic_order": "none"}, "notes_on_the_results": {"notes": ["The remaining notes are on the crystal's structure and ground state.", "Another structure of this formula, one built by analogy with a form of AgTe, in space group Pnma, lies 27 meV per atom below the crystal."]}, "run_times": {"this_property": ["Our DFT code, r²SCAN+rVV10 single point with Bader charges (12 atoms, 432 k-points): 22 s on 16 vCPUs (AMD EPYC)."]}}